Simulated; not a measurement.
{"film": "amorphous In–Sn–Zn oxide (In:Sn:Zn = 1:1:1)", "defect": "one H in an oxygen vacancy", "series": "Single H atoms in oxygen vacancies in amorphous In–Sn–Zn oxide (In:Sn:Zn = 1:1:1), from site to site", "method": "Plane-wave PAW DFT in our DFT code, at the one k-point (¼, ¼, ¼) and at the film's own fixed lattice. r²SCAN found the structures, with the middle of a smooth cutoff at 330 eV in the searches and then at 540 eV. HSE06, DD-PBE0 and HISS are single points at those structures, at 510 eV. DD-PBE0 has 1/ε∞ = 0.256 of exact exchange, by the film's calculated ε∞, and HISS is a double range-separated hybrid. An even number of electrons was relaxed without spin, and then tested for a lower magnetic state in r²SCAN, but in the hybrids only at saddles with a narrow gap. \"HSE06, relaxed\" is no single point, but has each structure converged again in HSE06. At each charge DFT relaxed starting structures about the site, and for a full shell that stayed there a learned potential proposed more. The lowest form at the site was taken, which needn't be the lowest in the cell. Where hops were searched, it then settled, step by step, into any lower minimum that it reaches with its electrons kept, either over less than 0.2 eV or, if that minimum is no hop away, by a way no higher than its lowest hop. Values are for the settled form unless they say otherwise. Only forms with the H on metal were searched, and a hydroxyl beside trapped electrons may lie lower, as one did by 1.1 eV in r²SCAN in a cell of amorphous SnO₂. Further electrons count as the defect's if a metal within 4.2 Å of the H has a good share of them, so their trap may be a new bond beside it. Some starts at −1 moved metals, an O or the H by 1 to 3 Å to make room for one, and how fast such a form arises is unknown. The learned potential followed up only the first round of those starts, and only where that gave a new or lower form. A hop moves an O or H by over 1.5 Å to another site, or changes what an H is bonded to. It keeps any trapped electrons at every minimum and saddle on its way, and in r²SCAN has a barrier back of at least 0.15 eV. Its barrier is r²SCAN's highest saddle over the start, with no zero-point energy or correction for images. Where it has several, those within 0.1 eV of that one were tested too, and some lower ones, as where its prefactor is large. Its rate adds the waiting time over any of them that lengthens the wait by a quarter or more in some method. An untested one may still be the slowest. A rate is along that one way, and counts no time in any minimum but the start. A hop's end may fall further. A single hop may be undone, so these aren't the activation energies of diffusion. Climbing-image nudged elastic bands (NEBs) ran towards the likeliest neighbouring minima. A saddle was sought at each hump, and any that converged was relaxed down both sides, until saddles, or NEBs with no hump, joined the two ends, or a few rounds had run. The lowest hops found are given, with each sort of end in turn. Rates are from harmonic transition-state theory with quantum modes and no thermal expansion, times Skodje and Truhlar's tunnelling factor for a parabolic barrier. A prefactor is one saddle's rate divided by exp(−barrier/kT), so it includes the zero-point energy, which the barrier leaves out. Every method's rate has r²SCAN's prefactor, in which any other mode within 15 cm⁻¹ of zero counts as 15. The modes are the whole cell's, at the lower cutoff. Structures and charges are r²SCAN's. A metal counts as bonded to O and to H within 2.65 and 2.45 Å for In, 2.6 and 2.35 Å for Sn and 2.5 and 2.25 Å for Zn. A bond to O is broken or made if it passes that by 0.15 Å on both sides. Coordinates are in Å from the O, the vacant site, the H or the middle of two H.", "film's_making": "The film is modelled by 6 cubic and periodic cells of 150 atoms, with no surface and no hydrogen of their own. They're fully oxidised (In at +3, Sn at +4, Zn at +2), so no cation dopes them, and they have no carriers. A learned potential cooled each from a melt, at 30 K/ps from 1,900 to 700 K, at no pressure. Its cations began mixed at random, and cells so small can't show whether they would separate. 1 more of this film's cells was dropped for beginning to crystallise. r²SCAN relaxed the cells to zero pressure, though a cube keeps a shear stress, mostly of 1 to 2 GPa, and aged them: it put a vacancy (neutral, and +2) or a proton at each O, or a hydride beside each metal atom, relaxed, undid that and relaxed again, and kept forms that were over 0.04 eV lower with no O–O or metal–metal bond. A wider search can still find lower ones. A sputtered or ALD film isn't made so, and its structure may differ.", "known_errors": "A random sample of defects was repeated, across some tens of amorphous oxides of In or Sn with various other cations. At the same structures, 55 r²SCAN barriers differed in VASP by 0.04 eV (root mean square; 5% of their mean). Against the RPA at the same structures, 227 barriers differed by 14% of their mean in r²SCAN, 8% in HSE06, 7% in DD-PBE0 and 18% in HISS (root mean squares). On average r²SCAN's were 7% lower, and HISS's 7% higher. The following tests are of the same methods in amorphous In–Ga–Zn oxides, and not in this film. At 34 sites r²SCAN's search was repeated with twice the effort and another seed. Of their 50 lowest barriers, 37 stayed within 0.05 eV. The rest moved by a median of 24%, and three several-fold, mostly as the defect began in another form. At the full cutoff and with opposite finite differences, 12 hops' r²SCAN prefactors moved by 0.08 of a decade (root mean square; 20%), but the harmonic approximation itself wasn't tested. Converged again in cells eight times as large, in r²SCAN at the lower cutoff, 61 barriers moved by 0.10 eV (root mean square; 12% of their mean), and most where the defect rearranges the film widely. Nine more had saddles whose filled level lay over r²SCAN's conduction edge or within 0.3 eV of it, and at least four of those ionised. Even with their electrons kept at the defect, the nine fell by 25% on average (17% in HSE06 at those structures), and two by over 75%.", "lab_check": "Nothing that this method gives for defects in this film has been checked against measurements. Against six measured amorphous oxides with Sn or Mg, HSE06's gaps were on average 31% too narrow, and HISS's and DD-PBE0's 12 and 15% off (root mean squares). What follows is of the same method in oxides of In, Ga and Zn alone. We found no measured barrier or rate that is known to be this defect's, so these values are unchecked. Models of films' anneals and transistors' drift that were built on like calculations have missed their tests against measurements.", "cell": {"atoms": "In20 Sn20 Zn20 O90", "side_Å": 12.39, "film's_density_g/cm³": 6.49}, "site": "cell 6, site 113 (In3Sn), an O that was chosen at random, apart from its cell's others", "charges": [{"charge": "+1", "start": {"vacant_O_site_in_the_perfect_film": {"its_metals_(and_how_many_O_each_has)": "Sn at 2.04 Å (6 O), In at 2.16 Å (6 O), In at 2.29 Å (6 O), In at 2.35 Å (6 O)", "Bader_charge_e": -1.31, "electron's_potential_energy_over_the_mean_at_O_eV": 0.01}, "hydrogen_is": "H on metal", "hydrogen": [{"nearest_O_Å": 2.696, "its_metals": "Sn at 1.84 Å (5 O), In at 2.06 Å (5 O)", "Bader_charge_e": -0.47}]}, "search": "49 relaxations at neighbouring places, 20 NEBs and 21 saddles", "ionising": "It can give electrons to the conduction band, as it becomes a hydroxyl. In r²SCAN the lowest such way found has its top 1.62 eV over the start. That is only an upper bound, and has no rate, since the band lies well over its true edge at this k-point.", "hops": [{"hop": "from H on metal to a hydroxyl", "saddles_on_the_way": 1, "H_moves_Å": [3.22], "film's_change": {"furthest_move": "In by 0.34 Å", "bonds_broken": "1 In–O"}, "saddle": {"its_unstable_mode_moves_most": "H", "hydrogen": [{"nearest_O_Å": 1.471, "its_metals": "Sn at 2.01 Å (5 O)", "Bader_charge_e": -0.08}], "atoms_within_3.5_Å_of_the_moving_H_xyz": "H 0.00 0.00 0.00; O 1.38 0.00 0.52; Sn -0.87 0.20 -1.81; In -1.69 -0.27 1.78; In 0.97 2.13 1.11; O 0.61 -1.13 -2.27; O 0.31 1.89 -1.79; In 1.72 -2.07 0.18; O -0.26 1.12 2.57; O -0.91 3.07 0.42; O -0.40 -1.57 2.82; O -0.14 -3.26 -0.35; O -2.71 -0.80 -1.95", "imaginary_wavenumber_cm⁻¹": 1299}, "end": {"hydrogen_is": "a hydroxyl", "hydrogen": [{"nearest_O_Å": 0.995, "next_O_Å": 1.72, "between_those_O_Å": 2.71, "nearest_O's_metals": "Sn at 2.24 Å (6 O), In at 2.28 Å (7 O), In at 2.30 Å (6 O)", "Bader_charge_e": 0.61}], "trapped_electrons": {"of_the_highest_filled_level": "Sn with 5 O has 25% (and gains 0.83 e), In with 5 O has 8% (and gains 0.19 e)", "closest_of_those_metals": "Sn–In at 3.45 Å, against 3.99 in the perfect film"}}, "end_over_the_start_eV": {"r²SCAN": -0.32, "HSE06": -0.27, "DD-PBE0": -0.24, "HISS": 0.06, "HSE06, relaxed": -0.3}, "barrier_eV": {"r²SCAN": 1.27, "HSE06": 1.29, "DD-PBE0": 1.31, "HISS": 1.48, "HSE06, relaxed": 1.29}, "barrier's_range_across_methods": {"eV": 0.21, "percent_of_their_mean": 16}, "zero-point_change_eV": -0.08, "rates": {"100 °C": {"prefactor_THz": 1700.0, "log10_of_the_rate_per_second": {"r²SCAN": -1.9, "HSE06": -2.3, "DD-PBE0": -2.5, "HISS": -4.7, "HSE06, relaxed": -2.2}, "range_in_decades": 2.8, "H's_rate_over_D's": 4.1}, "250 °C": {"prefactor_THz": 540.0, "log10_of_the_rate_per_second": {"r²SCAN": 2.5, "HSE06": 2.3, "DD-PBE0": 2.1, "HISS": 0.5, "HSE06, relaxed": 2.3}, "range_in_decades": 2.0, "H's_rate_over_D's": 2.2}, "400 °C": {"prefactor_THz": 360.0, "log10_of_the_rate_per_second": {"r²SCAN": 5.1, "HSE06": 4.9, "DD-PBE0": 4.7, "HISS": 3.5, "HSE06, relaxed": 4.9}, "range_in_decades": 1.6, "H's_rate_over_D's": 1.8}}}, {"hop": "from H on metal to a hydroxyl", "saddles_on_the_way": 1, "H_moves_Å": [2.64], "film's_change": {"furthest_move": "O by 0.65 Å", "move_over_0.5_Å": "1 O, 1 Zn, 1 Sn and 1 In", "bonds_broken": "1 In–O and 1 Sn–O", "bonds_made": "1 In–O, 1 Sn–O and 1 Zn–O"}, "saddle": {"its_unstable_mode_moves_most": "H", "hydrogen": [{"nearest_O_Å": 1.332, "next_O_Å": 2.48, "between_those_O_Å": 2.89, "nearest_O's_metals": "Zn at 1.89 Å (4 O), In at 2.10 Å (5 O), Sn at 2.20 Å (6 O)", "its_metals": "Sn at 1.89 Å (5 O), In at 2.35 Å (5 O)", "Bader_charge_e": 0.07}], "atoms_within_3.5_Å_of_the_moving_H_xyz": "H 0.00 0.00 0.00; O -1.03 0.22 0.81; Sn 0.83 -0.23 -1.69; In 0.12 -0.89 2.17; Zn -1.10 2.08 0.47; O -0.66 1.80 -1.58; O -1.18 -1.33 -1.78; Sn -2.26 -1.37 -0.09; O 0.81 2.71 0.65; O -1.09 -2.41 1.23; O 1.99 1.49 -1.54; O 1.49 0.66 2.80; In 2.68 1.62 1.28; O -3.31 0.37 -0.67; O 2.35 -1.51 -1.98", "imaginary_wavenumber_cm⁻¹": 1126}, "end": {"hydrogen_is": "a hydroxyl", "hydrogen": [{"nearest_O_Å": 0.977, "next_O_Å": 1.8, "between_those_O_Å": 2.58, "nearest_O's_metals": "Zn at 1.93 Å (5 O), In at 2.29 Å (5 O), In at 2.30 Å (6 O)", "Bader_charge_e": 0.56}], "trapped_electrons": {"of_the_highest_filled_level": "Sn with 5 O has 24% (and gains 0.82 e), In with 5 O has 11% (and gains 0.25 e)", "closest_of_those_metals": "Sn–In at 3.23 Å, against 3.99 in the perfect film"}}, "end_over_the_start_eV": {"r²SCAN": 0.77, "HSE06": 0.82, "DD-PBE0": 0.84, "HISS": 1.2}, "barrier_eV": {"r²SCAN": 1.51, "HSE06": 1.43, "DD-PBE0": 1.45, "HISS": 1.51, "HSE06, relaxed": 1.42}, "barrier's_range_across_methods": {"eV": 0.09, "percent_of_their_mean": 6}, "zero-point_change_eV": -0.02, "rates": {"100 °C": {"prefactor_THz": 47.0, "log10_of_the_rate_per_second": {"r²SCAN": -6.8, "HSE06": -5.7, "DD-PBE0": -5.9, "HISS": -6.7, "HSE06, relaxed": -5.5}, "range_in_decades": 1.3, "H's_rate_over_D's": 2.7}, "250 °C": {"prefactor_THz": 26.0, "log10_of_the_rate_per_second": {"r²SCAN": -1.2, "HSE06": -0.4, "DD-PBE0": -0.5, "HISS": -1.1, "HSE06, relaxed": -0.2}, "range_in_decades": 0.9, "H's_rate_over_D's": 1.9}, "400 °C": {"prefactor_THz": 21.0, "log10_of_the_rate_per_second": {"r²SCAN": 2.0, "HSE06": 2.6, "DD-PBE0": 2.5, "HISS": 2.0, "HSE06, relaxed": 2.7}, "range_in_decades": 0.7, "H's_rate_over_D's": 1.6}}, "notes": ["At the end, relaxing in HSE06 led to another structure, with a move of 0.6 Å, so that has no value."]}, {"hop": "H moves among the metals", "saddles_on_the_way": 2, "H_moves_Å": [3.69], "film's_change": {"furthest_move": "O by 0.71 Å", "move_over_0.5_Å": "2 O and 1 Zn", "bonds_broken": "1 In–O and 1 Zn–O", "bonds_made": "1 In–O and 2 Zn–O"}, "saddle": {"its_unstable_mode_moves_most": "H", "hydrogen": [{"nearest_O_Å": 2.178, "its_metals": "Zn at 1.65 Å (3 O), In at 2.01 Å (5 O)", "Bader_charge_e": -0.37}], "atoms_within_3.5_Å_of_the_moving_H_xyz": "H 0.00 0.00 0.00; Zn -1.42 0.69 -0.47; In -0.05 -1.81 0.86; O 1.40 1.48 -0.76; O -1.99 -1.11 -0.09; O 1.64 -0.68 1.53; O -0.43 0.18 -2.84; In 0.15 2.87 0.21; In 2.91 0.26 0.00; O -1.94 2.36 0.84; O -0.99 0.39 3.06; In 1.12 0.80 3.06; Sn 1.03 1.74 -2.78", "imaginary_wavenumber_cm⁻¹": 282}, "end": {"hydrogen_is": "H on metal", "hydrogen": [{"nearest_O_Å": 2.426, "its_metals": "Zn at 1.60 Å (4 O), In at 1.92 Å (6 O)", "Bader_charge_e": -0.37}]}, "end_over_the_start_eV": {"r²SCAN": 1.35, "HSE06": 1.31, "DD-PBE0": 1.31, "HISS": 1.31}, "barrier_eV": {"r²SCAN": 2.0, "HSE06": 1.98, "DD-PBE0": 1.99, "HISS": 2.08, "HSE06, relaxed": 1.99}, "barrier's_range_across_methods": {"eV": 0.1, "percent_of_their_mean": 5}, "zero-point_change_eV": 0.0, "rates": {"100 °C": {"prefactor_THz": 2.5, "log10_of_the_rate_per_second": {"r²SCAN": -14.7, "HSE06": -14.4, "DD-PBE0": -14.5, "HISS": -15.7, "HSE06, relaxed": -14.5}, "range_in_decades": 1.3, "H's_rate_over_D's": 1.3}, "250 °C": {"prefactor_THz": 2.6, "log10_of_the_rate_per_second": {"r²SCAN": -6.9, "HSE06": -6.7, "DD-PBE0": -6.8, "HISS": -7.7, "HSE06, relaxed": -6.8}, "range_in_decades": 1.0, "H's_rate_over_D's": 1.3}, "400 °C": {"prefactor_THz": 2.6, "log10_of_the_rate_per_second": {"r²SCAN": -2.6, "HSE06": -2.4, "DD-PBE0": -2.5, "HISS": -3.2, "HSE06, relaxed": -2.5}, "range_in_decades": 0.7, "H's_rate_over_D's": 1.3}}, "notes": ["At the end, relaxing in HSE06 led to another structure, with a move of 1.9 Å, so that has no value."]}]}], "note_on_the_runs": "A run of rough relaxations has up to four, with the time of all and the steps of the longest.", "run_times": ["rough r²SCAN relaxations of a search, in our DFT code, 18 runs (150 atoms): 426 to 3,116 s each on 4 vCPUs (AMD EPYC, Intel Xeon).", "rough r²SCAN bands, with their saddles and descents, in our DFT code, 20 runs (150 atoms): 329 to 2,603 s each on 4 vCPUs (AMD EPYC, Intel Xeon).", "r²SCAN saddle search and single point, in our DFT code, 4 runs (150 atoms): 172 to 373 s each on 8 vCPUs (AMD EPYC, Intel Xeon).", "single points in HSE06, DD-PBE0, HISS, with the search for lower states, in our DFT code, 6 runs (150 atoms): 43 to 83 s each on one H100.", "HSE06 saddle search and single point, in our DFT code, 3 runs (150 atoms): 32 to 47 s each on one H100.", "r²SCAN relaxation and single point, in our DFT code, 3 runs (150 atoms): 206 to 501 s each on 8 vCPUs (AMD EPYC, Intel Xeon).", "HSE06 relaxation and single point, in our DFT code, 3 runs (150 atoms): 24 to 28 s each on one H100.", "the whole cell's rough r²SCAN force constants, by finite differences, in our DFT code, 4 runs (150 atoms): 145 to 239 s each on one H100."]}